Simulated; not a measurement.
{"formula": "RaVSe3", "space_group": "Cmc2_1", "property": "magnetic ground state among collinear orders", "method": {"name": "r²SCAN+rVV10", "program": "dft", "known_error": "On insulators without a U in our tests, it told rightly whether a magnet has a net moment or is an antiferromagnet in 124 of 135, missed measured ordered moments by 0.4 μB on average, and gave an order to 9 of 22 that really have none."}, "notes": ["The moments are spins alone, and a site's is that within a sphere whose radius is about 0.4 of its atom's shortest bond.", "A label such as Se1 counts that element's sites, in the structure's order.", "The values with spin–orbit coupling rest on a further run, with no atom moved and the spins started along c. All the others leave it out.", "Nearly all the compounds of Ra from which the hull is built are copies of like elements' compounds, so a missing competing phase is likelier than usual."], "caution": "Some of these results are doubtful; see the notes after them.", "structure": {"cell": {"a": 7.201, "b": 12.156, "c": 5.942}, "sites": [["Ra", "4a", 0, 0.1624, 0], ["V", "4a", 0, 0.4725, 0.274], ["Se", "4a", 0, 0.3251, 0.5125], ["Se", "8b", 0.2407, 0.4197, 0.9908]], "relaxed_in": "r²SCAN+rVV10", "starting_structure": "a guess, made by putting other elements into another crystal's structure, with its cell estimated from like compounds, by learned potentials and a fit to DFT's volumes"}, "values": {"magnetic_order": "ferromagnetic", "kind_of_order_is_decided_in_this_method": true, "net_moment_μB_per_formula_unit": 1.0, "magnetisation_T": 0.09, "site_moments_μB": {"V": 1.12, "Se1": -0.1, "Se2": -0.07}, "with_spin_orbit": {"sizes_of_spin_moments_μB": {"V": 1.13}, "net_spin_moment_μB_per_formula_unit": 1.01}, "without_it_on_the_same_k_points": {"sizes_of_spin_moments_μB": {"V": 1.12}, "net_spin_moment_μB_per_formula_unit": 1.0}, "list_of_orders": [{"order": "parallel spins", "energy_meV_per_magnetic_atom": 0}, {"order": "spins opposed in none of the V–V pairs at 3.05 Å and half at 7.06 Å", "energy_meV_per_magnetic_atom": 5.0}, {"order": "spins opposed in none of the V–V pairs at 3.05 Å and all at 7.06 Å", "energy_meV_per_magnetic_atom": 8.5}, {"order": "spins opposed in all of the V–V pairs at 3.05 Å and half at 7.06 Å", "energy_meV_per_magnetic_atom": 23}]}, "ground_state": {"method": "r²SCAN+rVV10", "program": "dft", "energy_above_hull_meV_per_atom": 0}, "notes_on_the_results": {"notes": ["By their coarse meshes of k-points, the list's energies can be several meV off.", "This is the lowest state found from ten collinear starts. The list's distances and energies, per V, are from rougher runs with fewer k-points, on the structure relaxed from parallel spins. With the full k-points, and relaxed only where that promised a gain, the best other state lies 5.1 meV per V higher. The list leaves out further states, from +25 up.", "Calculated moments can open a gap as narrow as this crystal's in one that is really a metal, as r²SCAN's do in TaSe₂, though a real gap may also be wider."]}}